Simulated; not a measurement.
{"formula": "MgTc2O8", "space_group": "P-3m1", "property": "Bader charges", "method": {"name": "r²SCAN+rVV10, with Bader's analysis of the density", "program": "our DFT code", "known_error": "In our tests on over 100 crystals, our DFT code's and VASP's mean charges of an element differed by 0.01 e in the median, and by about 0.3 e at most, in perchlorates, where our DFT code's match a calculation with all the electrons."}, "notes": ["Sites are numbered by element in the order of the structure's list, and are given only where an element's atoms differ by 0.05 e or more.", "A Bader charge is not an oxidation state: in a salt it's usually smaller, and in an alloy it also counts how the atoms share the space.", "Our own script averages the atoms' charges, and gives any maximum of the density on a bond between two like atoms of a non-metal or metalloid to those atoms.", "The remaining notes are on the crystal's structure and ground state.", "The gap in r²SCAN+rVV10 is typically 20 to 30% too narrow, by our tests."], "structure": {"cell": {"a": 5.708, "c": 5.945}, "sites": [["Mg", "1a", 0, 0, 0], ["Tc", "2d", "1/3", "2/3", 0.2922], ["O", "2d", "1/3", "2/3", 0.5766], ["O", "6i", 0.1695, 0.8305, 0.1974]], "relaxed_in": "r²SCAN+rVV10", "starting_structure": "a guess, made by putting other elements into another crystal's structure, and relaxing or resizing it with learned potentials"}, "values": {"mean_charges_e": {"Mg": 1.79, "Tc": 2.66, "O": -0.89}, "charges_of_unlike_sites_e": {"O1": -0.77, "O2": -0.93}, "mean_basin_volumes_Å3": {"Mg": 4.6, "Tc": 10.8, "O": 17.4}}, "ground_state": {"method": "r²SCAN+rVV10", "program": "our DFT code", "energy_above_hull_meV_per_atom": 0, "magnetic_order": "none"}, "run_times": {"this_property": ["Our DFT code, r²SCAN+rVV10 single point with Bader charges (11 atoms, 336 k-points): 21 s on 4 vCPUs (Intel Xeon)."]}}